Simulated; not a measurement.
{"step": "PH2* → PH* + H*", "face": "Ru(0001)", "method": "r²SCAN+rVV10 single points in two plane-wave PAW programs, our DFT code and VASP 6.6.1 (at 600 eV, mostly on its GW or hard potentials, with real-space projectors and from a rough start in RPBE), on a saddle and the minima on its two sides, as rev-vdW-DF2 made them from a learned potential's path. They share the slab of 64 atoms, the k-mesh and the smearing. Both values are without spin, so that they can be compared. rev-vdW-DF2 found no moment at the saddle, though r²SCAN may have a lower, magnetic state. The minima needn't be the lowest states of the reactants and products, and a star marks what is adsorbed. This tests the programs, and says nothing of the functional's own error.", "bonded": {"before": "P to 2 Ru", "top": "P to 3 Ru", "after": "P to 3 Ru; H to 3 Ru"}, "top_above_the_minimum_before_it_eV": {"our DFT code": 0.007, "VASP": 0.008, "difference": "0.001 eV, of values near zero"}, "top_above_the_minimum_after_it_eV": {"our DFT code": 0.975, "VASP": 0.974, "difference": "0.001 eV, 0.1% of their mean size"}, "run_times": ["r²SCAN+rVV10 single point on a slab in our DFT code, with a search for lower electronic states, 3 runs (67 atoms): 156 to 215 s each on 16 vCPUs (AMD EPYC)."]}